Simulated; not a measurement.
{"series": "Thermal ALD from Cu(hfac)(cod) and Al(CH3)2Cl and then H2", "what_changes": "the film or its face", "about": "These values are gathered from the members' own records, and the series may have further members that aren't given here. A pair of members is compared in the methods that have both. The methods disagree on it if two put it in opposite orders, each by more than any stated margin, and it's otherwise too close to tell if one is within that margin. Signs are counted likewise. A percentage is null where the mean size is within the margin. Agreement between methods doesn't show that they're right.", "quantities": [{"quantity": "the lowest temperature at which one dose of the precursor by itself leaves a C atom a nm² in broken ligands, in K", "methods_and_checks": ["Our own mean-field simulations of thermal ALD on one face of the film, every 25 °C from 50 to 650 °C, with rate constants from plane-wave DFT: rev-vdW-DF2's structures and vibrations, and each functional's single points. Doses are 10 Pa of the precursor for 2 s and 100 Pa of each co-reactant for 10 s. optB88-vdW is close kin to rev-vdW-DF2, and RPBE has no dispersion, which can give a molecule a false barrier to landing. The model has only the film's own surface and buries free carbon only where a quantity says so, so it can miss the decomposition that ends a real window. It assumes that by-products never return, so that an uphill cycle can run, that a dose of Si or B limits itself, and that just one layer of a compound film can react in a cycle, and mixes freely. It also assumes that H and a co-reactant's own species don't crowd the precursor's, though in DFT's layers they do. Many windows rest on that, so a note gives rev-vdW-DF2's value with shared crowding where it differs. Each cycle has its own list of steps, whose choice can change a carbon-bearing precursor's growth hundreds of times, and decide whether there is any. A full layer can jam, since a step's products need their whole size in it, which can give a false lack of growth. Growth can be very sensitive to those sizes: making one residue 7% smaller cut one cycle's a hundredfold, and giving fragments that differ only in H their own sizes, in place of one, moved some onsets by over 200 K, in several functionals alike. Growth counts as the film's where it's near its composition, the precursor doesn't go on depositing with its residues, and no one foreign solid stays favoured, with over one atom a nm² of its foreign elements on the face, through all the doses (in unlimited growth, the precursor's) of the last cycle, or of most of the last ones where they swing. One usually is after some dose, so a real film may be impure. Growth doesn't count as self-limited where a longer dose of the precursor, or of a co-reactant with Al or Zn, was found to raise the deposit steeply, to several layers. All four functionals put every checked deposition from a halide, a carbonyl or RuO4 too far uphill, by about half of its enthalpy's mean size, so a lack of growth, or etching, may be false even where they agree. This model missed our pass mark against published processes (70% of each outcome right, and temperatures within 50 K, better than guessing their median and 75% in order). So did an earlier version, whose cases guided its changes. It ran at its own doses, on flat faces, and is fitted to no case, but wasn't built blind to any. Growth counted, self-limited or not, at any temperature that the paper tried, unless one foreign solid stayed favoured. The figures are rev-vdW-DF2's. Its new cases are too few for a pass. Of 6 processes that grew the metal, it grew it in 3, but all of those are just old cases with one more dose. In 6 that grew an oxide or a nitride, it grew no metal, but nothing else either. For 7 precursors, its temperatures of decomposition were a mean 219 K from the published ones (42% of the absolute temperature; +162 K with its sign), or 120 K (23%; +40 K) if their carbon can become graphite, against 85 K for guessing their median. Many of the published ones are only upper bounds, and one is disputed. On the old cases, which are no test of the changes, it grew the metal in 19 of the 24 that did (RPBE in 4, and rev-vdW-DF2 in 2 if every adsorbate crowds every other), and wrongly in 3 of the 11 that didn't. It was off by 78 K (16%; +58 K) in 18 lowest reported temperatures of growth, against 47 K for guessing, and by 267 K (50%; +255 K) in 8 of decomposition, or 126 K (24%; +37 K) with graphite, against 86 K. Temperatures outside 50 to 650 °C count as those ends, and without graphite 9 of the 15 precursors didn't decompose below 650 °C. Most of the processes that grew the metal burn the ligands of Ru, Rh or Ir, and none confirms the model's growth from a chloride, or of a silicide or an aluminide. The model also missed our pass mark on published processes for Co, Cu, Ni, Pt, W and four nitrides, with no silicide or aluminide among them. They were listed beforehand, but the model was then changed after runs on closely related cycles, and a few weren't calculated. In rev-vdW-DF2 it grew the metal in 13 of 15 that did (7 if every adsorbate crowds every other, and 4 in RPBE), though two of those were only a Cu precursor's own decomposition. The count stayed at 13 until more of nitrogen's steps were added, which made it 14, but that came after these results had been seen, so the gain is no test. It grew the metal in just 2 of 12 more that had been set aside as poorer tests. It grew a conducting nitride in 2 of 10 that did, and only from 450 °C. Of 28 that gave an oxide, another nitride or nothing, it wrongly grew the conductor in 11 (4 with that crowding), and nothing in 14. With O₂ or O₃ as the only co-reactant, all 12 processes of Co, Cu, Ni and W really gave oxides, but it gave the metal in 7. It was off by a mean 122 K (23% of the absolute temperature; +89 K with its sign) in 11 lowest reported temperatures of growth, most of all on the nitrides, against 79 K for guessing their median. In 11 temperatures of decomposition, many only bounds and none on Cu or Ni, it was off by 264 K (51%; +264 K), or 135 K (26%; +84 K) with graphite, against 66 K. Those figures count as 650 °C the 2 that didn't grow below that, and the 7 that didn't decompose (1 with graphite)."], "members": [{"member": "η₂-CuAl(001)", "note": "Perhaps lower in rev-vdW-DF2, r²SCAN+rVV10, optB88-vdW and RPBE. As the precursor lands, a ligand already lets go of much of its hold on the metal, so its binding includes that, and its first barriers aren't those of the whole molecule. Whether a search finds such a form is partly chance, and can make similar precursors' binding differ by over 2 eV. The precursor's carbon has no sink in the model's main runs, so any that stays shuts the face, and limits the growth by assumption. A lack of deposition by the precursor alone, or a window's upper end, is therefore no sign that it's stable. In the other limit, if its carbon can also become graphite with no barrier, which may be too easy, the precursor alone still stops up to 650 °C in rev-vdW-DF2. Other residues, or fragments that don't reach bare C, can still shut the face, so that is no sign of stability either. Near or below the simulated amounts of F* and O*, DFT's layers rebuild the face or react, so their saturation is unsure, and a real face may go on reacting.", "rev-vdW-DF2": 323.0, "r²SCAN+rVV10": 323.0, "optB88-vdW": 323.0, "RPBE": 323.0}, {"member": "θ-CuAl₂(001)", "note": "Perhaps lower in rev-vdW-DF2, r²SCAN+rVV10, optB88-vdW and RPBE. As the precursor lands, a ligand already lets go of much of its hold on the metal, so its binding includes that, and its first barriers aren't those of the whole molecule. Whether a search finds such a form is partly chance, and can make similar precursors' binding differ by over 2 eV. The precursor's carbon has no sink in the model's main runs, so any that stays shuts the face, and limits the growth by assumption. A lack of deposition by the precursor alone, or a window's upper end, is therefore no sign that it's stable. In the other limit, if its carbon can also become graphite with no barrier, which may be too easy, the precursor alone still stops up to 650 °C in rev-vdW-DF2. Other residues, or fragments that don't reach bare C, can still shut the face, so that is no sign of stability either. Near or below the simulated amounts of F*, DFT's layers rebuild the face or react, so their saturation is unsure, and a real face may go on reacting.", "rev-vdW-DF2": 323.0, "r²SCAN+rVV10": 323.0, "optB88-vdW": 323.0, "RPBE": 323.0}, {"member": "θ-CuAl₂(101)", "note": "Perhaps lower in rev-vdW-DF2, r²SCAN+rVV10, optB88-vdW and RPBE. As the precursor lands, a ligand already lets go of much of its hold on the metal, so its binding includes that, and its first barriers aren't those of the whole molecule. Whether a search finds such a form is partly chance, and can make similar precursors' binding differ by over 2 eV. The precursor's carbon has no sink in the model's main runs, so any that stays shuts the face, and limits the growth by assumption. A lack of deposition by the precursor alone, or a window's upper end, is therefore no sign that it's stable. In the other limit, if its carbon can also become graphite with no barrier, which may be too easy, the precursor alone still stops up to 650 °C in rev-vdW-DF2. Other residues, or fragments that don't reach bare C, can still shut the face, so that is no sign of stability either. Near or below the simulated amounts of Cu*, C*, F* and O*, DFT's layers rebuild the face or react, so their saturation is unsure, and a real face may go on reacting.", "rev-vdW-DF2": 323.0, "r²SCAN+rVV10": 323.0, "optB88-vdW": 323.0, "RPBE": 323.0}], "agreement": {"margin": 25.0, "all methods but RPBE": {"on_each_member's_sign": {"agree": 3, "disagree": 0}, "on_each_pair's_order": {"agree": 0, "disagree": 0, "too_close_to_tell": 3}}, "all methods": {"on_each_member's_sign": {"agree": 3, "disagree": 0}, "on_each_pair's_order": {"agree": 0, "disagree": 0, "too_close_to_tell": 3}}, "r²SCAN+rVV10 against rev-vdW-DF2": {"on_each_member's_sign": {"agree": 3, "disagree": 0}, "on_each_pair's_order": {"agree": 0, "disagree": 0, "too_close_to_tell": 3}, "mean_difference": 0.0, "mean_absolute_difference_as_percent_of_the_mean_size": 0.0, "mean_absolute_difference_in_changes_between_members_as_percent_of_their_mean_size": null}, "optB88-vdW against rev-vdW-DF2": {"on_each_member's_sign": {"agree": 3, "disagree": 0}, "on_each_pair's_order": {"agree": 0, "disagree": 0, "too_close_to_tell": 3}, "mean_difference": 0.0, "mean_absolute_difference_as_percent_of_the_mean_size": 0.0, "mean_absolute_difference_in_changes_between_members_as_percent_of_their_mean_size": null}, "RPBE against rev-vdW-DF2": {"on_each_member's_sign": {"agree": 3, "disagree": 0}, "on_each_pair's_order": {"agree": 0, "disagree": 0, "too_close_to_tell": 3}, "mean_difference": 0.0, "mean_absolute_difference_as_percent_of_the_mean_size": 0.0, "mean_absolute_difference_in_changes_between_members_as_percent_of_their_mean_size": null}}}, {"quantity": "the width of the film's window of self-limited growth up to 400 °C, in K (25 for each temperature in it)", "methods_and_checks": ["Our own mean-field simulations of thermal ALD on one face of the film, every 25 °C from 50 to 650 °C, with rate constants from plane-wave DFT: rev-vdW-DF2's structures and vibrations, and each functional's single points. Doses are 10 Pa of the precursor for 2 s and 100 Pa of each co-reactant for 10 s. optB88-vdW is close kin to rev-vdW-DF2, and RPBE has no dispersion, which can give a molecule a false barrier to landing. The model has only the film's own surface and buries free carbon only where a quantity says so, so it can miss the decomposition that ends a real window. It assumes that by-products never return, so that an uphill cycle can run, that a dose of Si or B limits itself, and that just one layer of a compound film can react in a cycle, and mixes freely. It also assumes that H and a co-reactant's own species don't crowd the precursor's, though in DFT's layers they do. Many windows rest on that, so a note gives rev-vdW-DF2's value with shared crowding where it differs. Each cycle has its own list of steps, whose choice can change a carbon-bearing precursor's growth hundreds of times, and decide whether there is any. A full layer can jam, since a step's products need their whole size in it, which can give a false lack of growth. Growth can be very sensitive to those sizes: making one residue 7% smaller cut one cycle's a hundredfold, and giving fragments that differ only in H their own sizes, in place of one, moved some onsets by over 200 K, in several functionals alike. Growth counts as the film's where it's near its composition, the precursor doesn't go on depositing with its residues, and no one foreign solid stays favoured, with over one atom a nm² of its foreign elements on the face, through all the doses (in unlimited growth, the precursor's) of the last cycle, or of most of the last ones where they swing. One usually is after some dose, so a real film may be impure. Growth doesn't count as self-limited where a longer dose of the precursor, or of a co-reactant with Al or Zn, was found to raise the deposit steeply, to several layers. All four functionals put every checked deposition from a halide, a carbonyl or RuO4 too far uphill, by about half of its enthalpy's mean size, so a lack of growth, or etching, may be false even where they agree. This model missed our pass mark against published processes (70% of each outcome right, and temperatures within 50 K, better than guessing their median and 75% in order). So did an earlier version, whose cases guided its changes. It ran at its own doses, on flat faces, and is fitted to no case, but wasn't built blind to any. Growth counted, self-limited or not, at any temperature that the paper tried, unless one foreign solid stayed favoured. The figures are rev-vdW-DF2's. Its new cases are too few for a pass. Of 6 processes that grew the metal, it grew it in 3, but all of those are just old cases with one more dose. In 6 that grew an oxide or a nitride, it grew no metal, but nothing else either. For 7 precursors, its temperatures of decomposition were a mean 219 K from the published ones (42% of the absolute temperature; +162 K with its sign), or 120 K (23%; +40 K) if their carbon can become graphite, against 85 K for guessing their median. Many of the published ones are only upper bounds, and one is disputed. On the old cases, which are no test of the changes, it grew the metal in 19 of the 24 that did (RPBE in 4, and rev-vdW-DF2 in 2 if every adsorbate crowds every other), and wrongly in 3 of the 11 that didn't. It was off by 78 K (16%; +58 K) in 18 lowest reported temperatures of growth, against 47 K for guessing, and by 267 K (50%; +255 K) in 8 of decomposition, or 126 K (24%; +37 K) with graphite, against 86 K. Temperatures outside 50 to 650 °C count as those ends, and without graphite 9 of the 15 precursors didn't decompose below 650 °C. Most of the processes that grew the metal burn the ligands of Ru, Rh or Ir, and none confirms the model's growth from a chloride, or of a silicide or an aluminide. The model also missed our pass mark on published processes for Co, Cu, Ni, Pt, W and four nitrides, with no silicide or aluminide among them. They were listed beforehand, but the model was then changed after runs on closely related cycles, and a few weren't calculated. In rev-vdW-DF2 it grew the metal in 13 of 15 that did (7 if every adsorbate crowds every other, and 4 in RPBE), though two of those were only a Cu precursor's own decomposition. The count stayed at 13 until more of nitrogen's steps were added, which made it 14, but that came after these results had been seen, so the gain is no test. It grew the metal in just 2 of 12 more that had been set aside as poorer tests. It grew a conducting nitride in 2 of 10 that did, and only from 450 °C. Of 28 that gave an oxide, another nitride or nothing, it wrongly grew the conductor in 11 (4 with that crowding), and nothing in 14. With O₂ or O₃ as the only co-reactant, all 12 processes of Co, Cu, Ni and W really gave oxides, but it gave the metal in 7. It was off by a mean 122 K (23% of the absolute temperature; +89 K with its sign) in 11 lowest reported temperatures of growth, most of all on the nitrides, against 79 K for guessing their median. In 11 temperatures of decomposition, many only bounds and none on Cu or Ni, it was off by 264 K (51%; +264 K), or 135 K (26%; +84 K) with graphite, against 66 K. Those figures count as 650 °C the 2 that didn't grow below that, and the 7 that didn't decompose (1 with graphite)."], "members": [{"member": "η₂-CuAl(001)", "note": "As the precursor lands, a ligand already lets go of much of its hold on the metal, so its binding includes that, and its first barriers aren't those of the whole molecule. Whether a search finds such a form is partly chance, and can make similar precursors' binding differ by over 2 eV. The precursor's carbon has no sink in the model's main runs, so any that stays shuts the face, and limits the growth by assumption. A lack of deposition by the precursor alone, or a window's upper end, is therefore no sign that it's stable. In the other limit, if its carbon can also become graphite with no barrier, which may be too easy, the precursor alone still stops up to 650 °C in rev-vdW-DF2. Other residues, or fragments that don't reach bare C, can still shut the face, so that is no sign of stability either. Near or below the simulated amounts of F* and O*, DFT's layers rebuild the face or react, so their saturation is unsure, and a real face may go on reacting.", "rev-vdW-DF2": 0.0, "r²SCAN+rVV10": 0.0, "optB88-vdW": 0.0, "RPBE": 0.0}, {"member": "θ-CuAl₂(001)", "note": "As the precursor lands, a ligand already lets go of much of its hold on the metal, so its binding includes that, and its first barriers aren't those of the whole molecule. Whether a search finds such a form is partly chance, and can make similar precursors' binding differ by over 2 eV. The precursor's carbon has no sink in the model's main runs, so any that stays shuts the face, and limits the growth by assumption. A lack of deposition by the precursor alone, or a window's upper end, is therefore no sign that it's stable. In the other limit, if its carbon can also become graphite with no barrier, which may be too easy, the precursor alone still stops up to 650 °C in rev-vdW-DF2. Other residues, or fragments that don't reach bare C, can still shut the face, so that is no sign of stability either. Near or below the simulated amounts of F*, DFT's layers rebuild the face or react, so their saturation is unsure, and a real face may go on reacting.", "rev-vdW-DF2": 0.0, "r²SCAN+rVV10": 0.0, "optB88-vdW": 0.0, "RPBE": 0.0}, {"member": "θ-CuAl₂(101)", "note": "As the precursor lands, a ligand already lets go of much of its hold on the metal, so its binding includes that, and its first barriers aren't those of the whole molecule. Whether a search finds such a form is partly chance, and can make similar precursors' binding differ by over 2 eV. The precursor's carbon has no sink in the model's main runs, so any that stays shuts the face, and limits the growth by assumption. A lack of deposition by the precursor alone, or a window's upper end, is therefore no sign that it's stable. In the other limit, if its carbon can also become graphite with no barrier, which may be too easy, the precursor alone still stops up to 650 °C in rev-vdW-DF2. Other residues, or fragments that don't reach bare C, can still shut the face, so that is no sign of stability either. No calculated solid limits how fast AlHCl2 can leave, so that volatility is assumed. Near or below the simulated amounts of Cu*, C*, F* and O*, DFT's layers rebuild the face or react, so their saturation is unsure, and a real face may go on reacting.", "rev-vdW-DF2": 0.0, "r²SCAN+rVV10": 0.0, "optB88-vdW": 0.0, "RPBE": 0.0}], "agreement": {"margin": 25.0, "all methods but RPBE": {"on_each_member's_sign": {"agree": 0, "disagree": 0, "too_close_to_tell": 3}, "on_each_pair's_order": {"agree": 0, "disagree": 0, "too_close_to_tell": 3}}, "all methods": {"on_each_member's_sign": {"agree": 0, "disagree": 0, "too_close_to_tell": 3}, "on_each_pair's_order": {"agree": 0, "disagree": 0, "too_close_to_tell": 3}}, "r²SCAN+rVV10 against rev-vdW-DF2": {"on_each_member's_sign": {"agree": 0, "disagree": 0, "too_close_to_tell": 3}, "on_each_pair's_order": {"agree": 0, "disagree": 0, "too_close_to_tell": 3}, "mean_difference": 0.0, "mean_absolute_difference_as_percent_of_the_mean_size": null, "mean_absolute_difference_in_changes_between_members_as_percent_of_their_mean_size": null}, "optB88-vdW against rev-vdW-DF2": {"on_each_member's_sign": {"agree": 0, "disagree": 0, "too_close_to_tell": 3}, "on_each_pair's_order": {"agree": 0, "disagree": 0, "too_close_to_tell": 3}, "mean_difference": 0.0, "mean_absolute_difference_as_percent_of_the_mean_size": null, "mean_absolute_difference_in_changes_between_members_as_percent_of_their_mean_size": null}, "RPBE against rev-vdW-DF2": {"on_each_member's_sign": {"agree": 0, "disagree": 0, "too_close_to_tell": 3}, "on_each_pair's_order": {"agree": 0, "disagree": 0, "too_close_to_tell": 3}, "mean_difference": 0.0, "mean_absolute_difference_as_percent_of_the_mean_size": null, "mean_absolute_difference_in_changes_between_members_as_percent_of_their_mean_size": null}}}]}